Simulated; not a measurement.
{"series": "Wet etching by H₂O₂ with F⁻, as an oxidant, with 3 further water molecules: Si(SiH₃)–SiH₃, with H or OH on the centre", "what_changes": "the number of OH groups on the centre", "about": "These values are gathered from the members' own records, and the series may have further members that aren't given here. A pair of members is compared in the methods that have both. The methods disagree on it if two put it in opposite orders, each by more than any stated margin, and it's otherwise too close to tell if one is within that margin. Signs are counted likewise. A percentage is null where the mean size is within the margin. Agreement between methods doesn't show that they're right.", "quantities": [{"quantity": "the free-energy barrier at 25 °C, in kJ/mol, as the largest rise from the separate reactants, their complex or an intermediate", "methods_and_checks": ["Each cluster is a free molecule, whose name gives the bond that breaks after a dash, or as atoms 1 and 2 of its SMILES, and one step's rate isn't a film's etch rate. The functionals' values are def2-TZVPD single points by PySCF 2.15.1, in SMD water unless another continuum is named, on B3LYP-D4's structures, which a learned potential proposed, and with B3LYP-D4's vibrations. Any CCSD(T) is Psi4 1.11's DLPNO, with MP2's correction to the basis limit and ωB97M-V's solvation. The separate reactants are the cluster alone, and the etchant with its waters, each at 1 mol/L but for water, which is pure. Every method's barrier is along the path whose top is the lowest found by ωB97M-V, though it may start from a minimum beside that path, and every method's highest free energy is on that same path, which needn't be the lowest by the other methods. These calculations missed their check against measurements. ωB97M-V's barriers are 13 kJ/mol (17%) off on average for molecules in water, and order 49 of 53 clearly different pairs rightly, but its differences are about as far off as the measured ones are large. Against films' etch rates it's 27 kJ/mol (30%) off for Si, Ge and their compounds, and 44 (54%) too low for metals' oxides. It orders only 24 of 35 clear pairs of films rightly, and wrongly makes nitride faster than silica in dilute HF, and Ge slower than Si in H₂O₂.", "In our oxidations by peroxides, ωB97M-V is on average 14 kJ/mol (about 12% of the barrier) above CCSD(T) at 100 highest saddles whose O–O is over 1.7 Å, by up to 49, but on average level with it at 292 shorter ones. So a barrier with a long O–O is probably too high, and its choice between two mechanisms with unlike O–O lengths is unreliable.", "The products' complex is the lowest oxidised form that was found, which may lie further steps beyond the last saddle.", "The etchant's parts start together, and the cost of bringing them together from a dilute bath is left out."], "members": [{"member": "SiH₂(SiH₃)–SiH₃", "note": "Oxidation in several steps. Its zero leaves out the coming together of F⁻ and H₂O₂ from a dilute bath, whose free energy is −6 kJ/mol by ωB97M-V at 1 mol/L, from three waters round each.", "ωB97M-V": 122.8, "PBE0-D3(BJ)": 107.3, "r²SCAN-D4": 78.8, "LC-ωPBE-D3(BJ)": 149.6, "CCSD(T)": 116.9, "ωB97M-V in C-PCM": 108.9}, {"member": "SiH(SiH₃)(OH)–SiH₃", "note": "Oxidation in several steps. Its zero leaves out the coming together of F⁻ and H₂O₂ from a dilute bath, whose free energy is −6 kJ/mol by ωB97M-V at 1 mol/L, from three waters round each.", "ωB97M-V": 88.5, "PBE0-D3(BJ)": 78.2, "LC-ωPBE-D3(BJ)": 114.1, "CCSD(T)": 81.0, "ωB97M-V in C-PCM": 76.9}, {"member": "Si(SiH₃)(OH)₂–SiH₃", "note": "Oxidation in several steps. Its zero leaves out the coming together of F⁻ and H₂O₂ from a dilute bath, whose free energy is −6 kJ/mol by ωB97M-V at 1 mol/L, from three waters round each.", "ωB97M-V": 75.5, "PBE0-D3(BJ)": 68.3, "r²SCAN-D4": 56.4, "LC-ωPBE-D3(BJ)": 98.8, "ωB97M-V in C-PCM": 59.4}]}, {"quantity": "the path's highest free energy above the separate reactants at 25 °C, in kJ/mol", "methods_and_checks": ["Each cluster is a free molecule, whose name gives the bond that breaks after a dash, or as atoms 1 and 2 of its SMILES, and one step's rate isn't a film's etch rate. The functionals' values are def2-TZVPD single points by PySCF 2.15.1, in SMD water unless another continuum is named, on B3LYP-D4's structures, which a learned potential proposed, and with B3LYP-D4's vibrations. Any CCSD(T) is Psi4 1.11's DLPNO, with MP2's correction to the basis limit and ωB97M-V's solvation. The separate reactants are the cluster alone, and the etchant with its waters, each at 1 mol/L but for water, which is pure. Every method's barrier is along the path whose top is the lowest found by ωB97M-V, though it may start from a minimum beside that path, and every method's highest free energy is on that same path, which needn't be the lowest by the other methods. These calculations missed their check against measurements. ωB97M-V's barriers are 13 kJ/mol (17%) off on average for molecules in water, and order 49 of 53 clearly different pairs rightly, but its differences are about as far off as the measured ones are large. Against films' etch rates it's 27 kJ/mol (30%) off for Si, Ge and their compounds, and 44 (54%) too low for metals' oxides. It orders only 24 of 35 clear pairs of films rightly, and wrongly makes nitride faster than silica in dilute HF, and Ge slower than Si in H₂O₂.", "In our oxidations by peroxides, ωB97M-V is on average 14 kJ/mol (about 12% of the barrier) above CCSD(T) at 100 highest saddles whose O–O is over 1.7 Å, by up to 49, but on average level with it at 292 shorter ones. So a barrier with a long O–O is probably too high, and its choice between two mechanisms with unlike O–O lengths is unreliable.", "The products' complex is the lowest oxidised form that was found, which may lie further steps beyond the last saddle.", "The etchant's parts start together, and the cost of bringing them together from a dilute bath is left out."], "members": [{"member": "SiH₂(SiH₃)–SiH₃", "ωB97M-V": 122.8, "PBE0-D3(BJ)": 107.3, "r²SCAN-D4": 78.8, "LC-ωPBE-D3(BJ)": 149.6, "CCSD(T)": 116.9, "ωB97M-V in C-PCM": 108.9}, {"member": "SiH(SiH₃)(OH)–SiH₃", "ωB97M-V": 88.5, "PBE0-D3(BJ)": 78.2, "LC-ωPBE-D3(BJ)": 114.1, "CCSD(T)": 81.0, "ωB97M-V in C-PCM": 76.9}, {"member": "Si(SiH₃)(OH)₂–SiH₃", "ωB97M-V": 75.5, "PBE0-D3(BJ)": 68.3, "r²SCAN-D4": 56.4, "LC-ωPBE-D3(BJ)": 98.8, "ωB97M-V in C-PCM": 59.4}]}]}